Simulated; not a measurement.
{"formula": "Si2PoSe3", "space_group": "Cm", "property": "band gap", "method": {"name": "HSE06, without phonons or spin–orbit coupling, but for the values that name the coupling", "program": "dft", "known_error": "In our tests on 150 semiconductors to which it gave 1 to 4 eV, HSE06 missed the measured gap by 0.3 eV on average, and was up to about 1 eV too narrow in ionic ones."}, "notes": ["HSE06's band edges were sought on its k-mesh, at points where the ground state's bands lie at or near their edges, and where its own levels pointed to a narrower gap. So a place that symmetry doesn't fix is usually taken from those bands, and is only rough.", "The change that spin–orbit coupling makes to the gap is from HSE06 made self-consistent with it.", "Coordinates of k are in the reciprocal axes of the conventional cell.", "The remaining notes are on the crystal's structure and ground state.", "Nearly all the compounds of Po from which the hull is built are copies of like elements' compounds, so a missing competing phase is likelier than usual."], "values": {"band_gap_eV": 1.75, "gap_type": "indirect", "valence_top_at": "near k = (0.62, 0, −0.63)", "conduction_bottom_at": "zone-boundary point k = (1, 0, 0)", "least_direct_gap_eV": 1.88, "least_direct_gap_at": "zone-boundary point k = (1, 0, 0)", "band_gap_with_spin_orbit_eV": 1.73, "least_direct_gap_with_spin_orbit_eV": 1.9}, "structure": {"cell": {"a": 11.352, "b": 6.025, "c": 6.343, "beta": 121.93}, "sites": [["Si", "4b", 0, 0.245, 0], ["Po", "2a", 0.3607, 0, 0.6148], ["Se", "2a", 0.1317, 0, 0.9329], ["Se", "2a", 0.6176, 0, 0.3141], ["Se", "2a", 0.8808, 0, 0.0965]], "relaxed_in": "r²SCAN+rVV10", "starting_structure": "a guess, made by putting other elements into another crystal's structure, with its cell estimated from like compounds, by learned potentials and a fit to DFT's volumes"}, "ground_state": {"method": "r²SCAN+rVV10", "program": "dft", "energy_above_hull_meV_per_atom": 77, "band_gap_eV": 1.24, "band_gap_with_spin_orbit_eV": 1.23, "magnetic_order": "none"}, "run_times": {"this_property": ["HSE06 single point with band energies, 2 runs (6 atoms): 23 s (3×3×3 k-mesh, bands at 2 k-points) and 41 s (100 k-points, bands at 5 k-points) on 16 vCPUs (Intel Xeon).", "HSE06+SOC single point with band energies (6 atoms, 3×3×3 k-mesh, bands at 2 k-points): 3.0 min on 16 vCPUs (Intel Xeon).", "Together these used 66 vCPU-minutes."]}}